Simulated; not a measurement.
{"series": "Pairs of Y on a site of La with a defect on a site of O in hexagonal La2O3, at the charge +1", "what_changes": "the partner", "about": "These values are gathered from the members' own records, and the series may have further members that aren't given here. A pair of members is compared in the methods that have both. The methods disagree on it if two put it in opposite orders, each by more than any stated margin, and it's otherwise too close to tell if one is within that margin. Signs are counted likewise. A percentage is null where the mean size is within the margin. Agreement between methods doesn't show that they're right.", "quantities": [{"quantity": "the relaxation volume with the Fermi level tied to the conduction band's edge, in Å³", "methods_and_checks": ["Plane-wave PAW DFT, from supercells' stresses, with each method on its own lattice. Against measurements, and as a share of their mean size, HSE06 missed the volumes of 12 dopants in Si, Ge, GaAs and diamond by 20% on average, the pressure shifts of 16 levels in Si, Ge, GaAs and InP by 19%, and the traceless dipoles of 6 defects in Si and diamond by 26%, with every clear sign right. Most of those levels' shifts are largely the band's own. No other host was checked, and so no oxide or nitride."], "members": [{"member": "F on a site of O", "HSE06": -2.7, "DD-r²SCAN": -3.9, "r²SCAN": -3.8}, {"member": "a vacancy of O", "HSE06": -1.1, "DD-r²SCAN": -1.7, "r²SCAN": -1.8}], "agreement": {"margin": 0.7, "all methods": {"on_each_member's_sign": {"agree": 2, "disagree": 0}, "on_each_pair's_order": {"agree": 1, "disagree": 0}}, "DD-r²SCAN against HSE06": {"on_each_member's_sign": {"agree": 2, "disagree": 0}, "on_each_pair's_order": {"agree": 1, "disagree": 0}, "mean_difference": -0.9, "mean_absolute_difference_as_percent_of_the_mean_size": 47.4, "mean_absolute_difference_in_changes_between_members_as_percent_of_their_mean_size": 37.5}, "r²SCAN against HSE06": {"on_each_member's_sign": {"agree": 2, "disagree": 0}, "on_each_pair's_order": {"agree": 1, "disagree": 0}, "mean_difference": -0.9, "mean_absolute_difference_as_percent_of_the_mean_size": 47.4, "mean_absolute_difference_in_changes_between_members_as_percent_of_their_mean_size": 25.0}}}]}